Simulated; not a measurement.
{"series": "added HX (1.7 per nm², or 3 for each (1×1) cell of the unreconstructed face), on bare bixbyite In₂O₃(111)", "what_changes": "the halogen X", "about": "These values are gathered from the members' own records, and the series may have further members that aren't given here. A pair of members is compared in the methods that have both. The methods disagree on it if two put it in opposite orders, each by more than any stated margin, and it's otherwise too close to tell if one is within that margin. Signs are counted likewise. A percentage is null where the mean size is within the margin. Agreement between methods doesn't show that they're right.", "quantities": [{"quantity": "the mean energy of HX(g) → HX(surface, split or whole), in eV", "methods_and_checks": ["r²SCAN+rVV10, on the lowest structures that a search on learned potentials and DFT's relaxations found. A mean or a change counts from the starting surface. RPBE, rev-vdW-DF2 and HSE06 are single points on the r²SCAN+rVV10 structures and lattice, and of those only rev-vdW-DF2 has dispersion. The cell keeps the untreated lattice, so a modified layer can be strained. Energies have no zero-point, thermal or spin–orbit terms, and none is a barrier. These values haven't been checked against measurements."], "members": [{"member": "F", "note": "The added atoms lie on the surface, and break none of its back bonds. Still whole: 0 of the 3 HF.", "r²SCAN+rVV10": -2.05, "RPBE": -1.42, "rev-vdW-DF2": -1.75, "HSE06": -1.74}, {"member": "Cl", "note": "The added atoms lie on the surface, and break none of its back bonds. Still whole: 0 of the 3 HCl.", "r²SCAN+rVV10": -2.67, "RPBE": -1.79, "rev-vdW-DF2": -2.31, "HSE06": -2.33}, {"member": "Br", "note": "The added atoms lie on the surface, and break none of its back bonds. Still whole: 0 of the 3 HBr.", "r²SCAN+rVV10": -2.91, "RPBE": -1.96, "rev-vdW-DF2": -2.52, "HSE06": -2.54}], "agreement": {"margin": 0.03, "all methods": {"on_each_member's_sign": {"agree": 3, "disagree": 0}, "on_each_pair's_order": {"agree": 3, "disagree": 0}}, "RPBE against r²SCAN+rVV10": {"on_each_member's_sign": {"agree": 3, "disagree": 0}, "on_each_pair's_order": {"agree": 3, "disagree": 0}, "mean_difference": 0.82, "mean_absolute_difference_as_percent_of_the_mean_size": 32.2, "mean_absolute_difference_in_changes_between_members_as_percent_of_their_mean_size": 37.2}, "rev-vdW-DF2 against r²SCAN+rVV10": {"on_each_member's_sign": {"agree": 3, "disagree": 0}, "on_each_pair's_order": {"agree": 3, "disagree": 0}, "mean_difference": 0.35, "mean_absolute_difference_as_percent_of_the_mean_size": 13.8, "mean_absolute_difference_in_changes_between_members_as_percent_of_their_mean_size": 10.5}, "HSE06 against r²SCAN+rVV10": {"on_each_member's_sign": {"agree": 3, "disagree": 0}, "on_each_pair's_order": {"agree": 3, "disagree": 0}, "mean_difference": 0.34, "mean_absolute_difference_as_percent_of_the_mean_size": 13.4, "mean_absolute_difference_in_changes_between_members_as_percent_of_their_mean_size": 7.0}}}, {"quantity": "the rise of the vacuum level over the slab's inside, in eV", "methods_and_checks": ["r²SCAN+rVV10, on the lowest structures that a search on learned potentials and DFT's relaxations found. A mean or a change counts from the starting surface. RPBE, rev-vdW-DF2 and HSE06 are single points on the r²SCAN+rVV10 structures and lattice, and of those only rev-vdW-DF2 has dispersion. The cell keeps the untreated lattice, so a modified layer can be strained. Energies have no zero-point, thermal or spin–orbit terms, and none is a barrier. These values haven't been checked against measurements."], "members": [{"member": "F", "r²SCAN+rVV10": -0.34, "RPBE": -0.29, "rev-vdW-DF2": -0.32, "HSE06": -0.32}, {"member": "Cl", "r²SCAN+rVV10": -0.05, "RPBE": 0.0, "rev-vdW-DF2": -0.07, "HSE06": -0.01}, {"member": "Br", "r²SCAN+rVV10": -0.05, "RPBE": 0.0, "rev-vdW-DF2": -0.09, "HSE06": 0.0}], "agreement": {"margin": 0.03, "all methods": {"on_each_member's_sign": {"agree": 1, "disagree": 0, "too_close_to_tell": 2}, "on_each_pair's_order": {"agree": 2, "disagree": 0, "too_close_to_tell": 1}}, "RPBE against r²SCAN+rVV10": {"on_each_member's_sign": {"agree": 1, "disagree": 0, "too_close_to_tell": 2}, "on_each_pair's_order": {"agree": 2, "disagree": 0, "too_close_to_tell": 1}, "mean_difference": 0.05, "mean_absolute_difference_as_percent_of_the_mean_size": 34.1, "mean_absolute_difference_in_changes_between_members_as_percent_of_their_mean_size": 0.0}, "rev-vdW-DF2 against r²SCAN+rVV10": {"on_each_member's_sign": {"agree": 3, "disagree": 0}, "on_each_pair's_order": {"agree": 2, "disagree": 0, "too_close_to_tell": 1}, "mean_difference": -0.0133, "mean_absolute_difference_as_percent_of_the_mean_size": 18.2, "mean_absolute_difference_in_changes_between_members_as_percent_of_their_mean_size": 20.7}, "HSE06 against r²SCAN+rVV10": {"on_each_member's_sign": {"agree": 1, "disagree": 0, "too_close_to_tell": 2}, "on_each_pair's_order": {"agree": 2, "disagree": 0, "too_close_to_tell": 1}, "mean_difference": 0.0367, "mean_absolute_difference_as_percent_of_the_mean_size": 25.0, "mean_absolute_difference_in_changes_between_members_as_percent_of_their_mean_size": 10.3}}}, {"quantity": "the energy to take off H₂O(g), in eV", "methods_and_checks": ["r²SCAN+rVV10. Each value is one local removal from the lowest structure that a search found, with ligands from within 5 Å. What stays behind was only relaxed, so a value is an upper bound, and can jump by several eV between members with the atom that was within reach and how well its hole heals. All the methods share those structures, so their agreement doesn't make such a jump a trend in etching. None has been checked against a measurement. RPBE, rev-vdW-DF2 and HSE06 are single points on the r²SCAN+rVV10 structures and lattice, and of those only rev-vdW-DF2 has dispersion. The cell keeps the untreated lattice, so a modified layer can be strained. Energies have no zero-point, thermal or spin–orbit terms, and none is a barrier."], "members": [{"member": "F", "note": "Bonds cut: 3 In–O and 1 O–H. It had 1 of its 2 ligands, and took 1 from other atoms.", "r²SCAN+rVV10": 2.73, "RPBE": 1.88, "rev-vdW-DF2": 2.37, "HSE06": 2.35}, {"member": "Cl", "note": "Bonds cut: 3 In–O and 1 O–H. It had 1 of its 2 ligands, and took 1 from other atoms.", "r²SCAN+rVV10": 2.77, "RPBE": 1.83, "rev-vdW-DF2": 2.37, "HSE06": 2.37}, {"member": "Br", "note": "Bonds cut: 3 In–O and 1 O–H. It had 1 of its 2 ligands, and took 1 from other atoms.", "r²SCAN+rVV10": 2.75, "RPBE": 1.76, "rev-vdW-DF2": 2.33, "HSE06": 2.33}], "agreement": {"margin": 0.03, "all methods": {"on_each_member's_sign": {"agree": 3, "disagree": 0}, "on_each_pair's_order": {"agree": 0, "disagree": 1, "too_close_to_tell": 2}}, "RPBE against r²SCAN+rVV10": {"on_each_member's_sign": {"agree": 3, "disagree": 0}, "on_each_pair's_order": {"agree": 0, "disagree": 1, "too_close_to_tell": 2}, "mean_difference": -0.927, "mean_absolute_difference_as_percent_of_the_mean_size": 33.7, "mean_absolute_difference_in_changes_between_members_as_percent_of_their_mean_size": null}, "rev-vdW-DF2 against r²SCAN+rVV10": {"on_each_member's_sign": {"agree": 3, "disagree": 0}, "on_each_pair's_order": {"agree": 0, "disagree": 0, "too_close_to_tell": 3}, "mean_difference": -0.393, "mean_absolute_difference_as_percent_of_the_mean_size": 14.3, "mean_absolute_difference_in_changes_between_members_as_percent_of_their_mean_size": null}, "HSE06 against r²SCAN+rVV10": {"on_each_member's_sign": {"agree": 3, "disagree": 0}, "on_each_pair's_order": {"agree": 0, "disagree": 0, "too_close_to_tell": 3}, "mean_difference": -0.4, "mean_absolute_difference_as_percent_of_the_mean_size": 14.5, "mean_absolute_difference_in_changes_between_members_as_percent_of_their_mean_size": null}}}]}